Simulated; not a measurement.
{"series": "Local modes of Si_Ga–v_Ga(0) across hosts", "what_changes": "the host", "about": "These values are gathered from the members' own records, and the series may have further members that aren't given here. A pair of members is compared in the methods that have both. The methods disagree on it if two put it in opposite orders, each by more than any stated margin, and it's otherwise too close to tell if one is within that margin. Signs are counted likewise. A percentage is null where the mean size is within the margin. Agreement between methods doesn't show that they're right.", "quantities": [{"quantity": "the harmonic wavenumber of the highest local vibrational mode of the defect's light atoms and their neighbours, in cm⁻¹", "methods_and_checks": ["Plane-wave PAW DFT in VASP, by finite displacements, in cells of 64 to 224 sites. Each method relaxes the defect itself, on one fixed lattice. A mode counts as local only outside the host's phonon bands, so a defect with none may still vibrate faster than one whose mode lies in a gap between them. Another method's value is for the mode that is highest in r²SCAN, though it may not be that method's own highest. It's r²SCAN's value times their ratio, which may be from a smaller cell or fewer k-points. A small v is a vacancy. For modes of heavier atoms, r²SCAN passed a check against 45 measured lines in semiconductors, with none in an oxide. It found no mode for one. Its harmonic values of the rest were 2.0% off on average and 9% at worst, and its changes between defects in one host were 8% off, with the right sign in 269 of the 270 that were over 3%. HSE06 was about 2% off, and PBEsol and RPBE 3 to 4% too low."], "members": [{"member": "wurtzite GaN", "note": "In r²SCAN it lies 25% above the host's phonon bands. The light atom with the largest share is Si (24%), which is nearest to N at 1.70 Å and N at 1.80 Å. Its spin is undecided.", "r²SCAN": 926.0, "HSE06": 930.0, "PBEsol": 909.0, "RPBE": 914.0}, {"member": "zinc-blende GaAs", "note": "In r²SCAN it lies 32% above the host's phonon bands. The light atom with the largest share is Si (82%), which is nearest to As at 2.37 Å and As at 2.41 Å. Its spin is undecided.", "r²SCAN": 375.0, "HSE06": 386.0, "PBEsol": 373.0, "RPBE": 381.0}, {"member": "zinc-blende GaP", "note": "In r²SCAN it lies 16% above the host's phonon bands. The light atom with the largest share is Si (58%), which is nearest to P at 2.24 Å and P at 2.30 Å. Its spin is undecided. A small gap between its levels may soften it.", "r²SCAN": 462.0, "HSE06": 474.0, "PBEsol": 443.0, "RPBE": 453.0}], "agreement": {"margin": 10.0, "all methods": {"on_each_member's_sign": {"agree": 3, "disagree": 0}, "on_each_pair's_order": {"agree": 3, "disagree": 0}}, "HSE06 against r²SCAN": {"on_each_member's_sign": {"agree": 3, "disagree": 0}, "on_each_pair's_order": {"agree": 3, "disagree": 0}, "mean_difference": 9.0, "mean_absolute_difference_as_percent_of_the_mean_size": 1.5, "mean_absolute_difference_in_changes_between_members_as_percent_of_their_mean_size": 1.5}, "PBEsol against r²SCAN": {"on_each_member's_sign": {"agree": 3, "disagree": 0}, "on_each_pair's_order": {"agree": 3, "disagree": 0}, "mean_difference": -12.7, "mean_absolute_difference_as_percent_of_the_mean_size": 2.2, "mean_absolute_difference_in_changes_between_members_as_percent_of_their_mean_size": 3.1}, "RPBE against r²SCAN": {"on_each_member's_sign": {"agree": 3, "disagree": 0}, "on_each_pair's_order": {"agree": 3, "disagree": 0}, "mean_difference": -5.0, "mean_absolute_difference_as_percent_of_the_mean_size": 1.5, "mean_absolute_difference_in_changes_between_members_as_percent_of_their_mean_size": 3.3}}}]}